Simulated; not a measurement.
{"formula": "NiRuP4", "space_group": "P2/m", "property": "magnetic ground state among collinear orders", "method": {"name": "r²SCAN", "program": "dft", "known_error": "On metals with no moment on V to Ni or in an f shell in our tests, it told rightly whether a magnet has a net moment or is an antiferromagnet in 4 of 7, gave moments to 7 of 18 that have no magnetic order, and made weak magnets' moments several times too large. Its competing phases and elements may have used any of our builds. Put on one zero, their energies agreed within 0.13 meV per atom in nine of ten, but about one magnetic run in fifty ended in another state."}, "notes": ["The moments are spins alone, and a site's is that within a sphere whose radius is about 0.4 of its atom's shortest bond.", "The polarisation is averaged over about 0.1 eV."], "caution": "Some of these results are doubtful; see the notes after them.", "values": {"magnetic_order": "ferromagnetic", "kind_of_order_is_decided_in_this_method": true, "net_moment_μB_per_formula_unit": 0.28, "magnetisation_T": 0.038, "site_moments_μB": {"Ru": 0.22}, "spin_polarisation_at_fermi_level_percent": 64, "list_of_orders": [{"order": "parallel spins", "energy_meV_per_magnetic_atom": 0}, {"order": "spins opposed in none of the Ru–Ru pairs at 4.84 Å and all at 5.71 Å", "energy_meV_per_magnetic_atom": 4.3}, {"order": "spins opposed in all of the Ru–Ru pairs at 4.84 Å and none at 5.71 Å", "energy_meV_per_magnetic_atom": 5.2}, {"order": "spins opposed in all of the Ru–Ru pairs at 4.84 Å and all at 5.71 Å", "energy_meV_per_magnetic_atom": 5.6}]}, "structure": {"cell": {"a": 4.844, "b": 3.1, "c": 5.71, "beta": 90.04}, "sites": [["Ni", "1a", 0, 0, 0], ["Ru", "1h", 0.5, 0.5, 0.5], ["P", "2m", 0.1663, 0, 0.6303], ["P", "2n", 0.3187, 0.5, 0.1198]], "relaxed_in": "r²SCAN", "starting_structure": "a guess, made by putting other elements into a structure that a learned potential had relaxed, and scaling its cell"}, "ground_state": {"method": "r²SCAN", "program": "dft", "energy_above_hull_meV_per_atom": 65}, "notes_on_the_results": {"notes": ["By their coarse meshes of k-points, the list's energies can be several meV off.", "DFT often gives a metal weak moments that the real one lacks, so this one's may not be real.", "This is the lowest state found from ten collinear starts. The list's distances and energies, per Ru, are from rougher runs with fewer k-points, on the structure relaxed from parallel spins. With the full k-points, and relaxed only where that promised a gain, the best other state lies 5.0 meV per Ru higher. The list leaves out the state without moments, which lies at +15.3."]}}